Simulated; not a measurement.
{"subject": "Diffusion of N along the Σ3 (111)[1-10] symmetric tilt boundary of Rh (fcc)", "series": ["Solutes and the host's own atoms diffusing along the Σ3 (111)[1-10] symmetric tilt boundary of Rh (fcc), in which the moving element changes", "Diffusion of N along grain boundaries of Rh (fcc), in which the boundary changes", "Diffusion of N along the Σ3 (111)[1-10] symmetric tilt boundary of metals, in which the host changes"], "method": "Plane-wave PAW r²SCAN, at a cutoff of 510 eV, with no spin–orbit coupling, zero-point energy, tunnelling or entropy. The periodic cell has 144 sites and one defect, 9.3 Å from its images. Its size is fixed, as are the atoms at its second boundary, 13.2 Å away. The perfect crystal's cell has 108 sites, and meshes that are about as dense. A learned potential proposed the defect's forms and the hops between them, some of several atoms at once, within about 4.5 Å of the boundary. An optimiser of ours then relaxed on r²SCAN's forces the forms that might be lowest, and the forms and saddles of the lowest routes, aiming at 0.03 eV/Å, on 6 k-points and with a Gaussian smearing of 0.25 eV. Those runs had no spin. Hops in which atoms pass from site to site in a ring round the cell were left out. Each relaxed hop was traced from end to end, in steps that move no atom by more than about 1 Å, so a short one may have no points but its ends and its top. No frequencies were calculated. Each energy is a single point on 30 k-points, with a search for lower electronic states, extrapolated from a smearing of 0.15 eV. There the program solves a few k-points and interpolates to the rest, and the search's trials take a coarser mesh. The other methods are such single points on r²SCAN's deciding structures, on 30 k-points, scaled to their own volume of Rh: PBEsol (480 eV, lengths × 0.9943) and RPBE (480 eV, lengths × 1.0142). Lengths, charges and moments are r²SCAN's. A route is a chain of hops that carries N on without end, at least partly along the named direction, and its migration barrier is its highest point over that defect's lowest form. Each activation energy counts from the lowest state in its own cell, so where the boundary binds the mover it can have a higher one than the crystal and still carry more. An activation energy adds the cost of forming that defect from the lowest state of N in the same cell, with the host's atoms taken from or given to the perfect crystal. N was made to travel only as an interstitial.", "known_errors": "In random cases without a gap, a second search, twice as hard and on another potential, changed the easiest direction's value by 0.03 eV on average (2% of the mean value), and by over 0.1 eV in 4 of 32, and the other direction's by 0.02 eV on average (1% of the mean value), and by over 0.1 eV in 3 of 32. In tests, mostly of metals' grain boundaries, a new search in a cell of about twice the area changed the easiest direction's value by 0.15 eV on average (8% of the mean value), and by over 0.1 eV in 7 of 12, and the other direction's by 0.13 eV on average (6% of the mean value), and by over 0.1 eV in 3 of 11. One ordered boundary or interface at 0 K isn't a real one, which is more disordered and has many routes.", "lab_check": "This sort missed its lab check, of activation energies in metals. Differences between guests in one metal were off by 0.41 eV, or 148% of their measured size. Differences between metals' self-diffusion were off by 0.50 eV, or 54% of their measured size. Most guests' measurements are of the triple product, which includes segregation, and were compared with the route's top over the guest in the perfect crystal. The median of three of our higher-energy boundaries stood for a polycrystal. Each was taken in its easiest direction, though a real polycrystal needs the harder ones too.", "clean_boundary": {"method": "r²SCAN", "crystal": "fcc", "sigma": 3, "disorientation_deg": 60.0, "energy_J_m2": 0.133, "excess_volume_A": 0.0, "work_of_separation_J_m2": 4.39, "roomiest_hole_radius_A": 1.9, "roomiest_hole_radius_in_the_bulk_A": 1.9, "repeat_in_coincidence_cells": 1, "found_by": "A search of 3,485 trials on interatomic potentials, ranked by the learned PET-MAD, varied the grains' slide, the boundary's number of atoms and its repeat, at the crystal's composition. r²SCAN relaxed the lowest candidates, and this is the lowest of those that ended soundly, or the simplest that ties with it."}, "in_the_perfect_crystal": [{"defect": "N on a site", "searched": {"PET-MAD": {"starts": 5, "forms": 2}, "r²SCAN": {"forms": 2}}, "forms": [{"form": "A", "N": {"neighbours_A": {"Rh": [1.96, 1.97, 1.97, 1.97, 1.97]}, "next_atom_beyond_those_A": 3.33, "Voronoi_volume_A3": 10.8, "from_the_nearest_Rh_site_A": 1.89, "Bader_charge_e": -0.85}, "over_the_lowest_form_eV": {"r²SCAN": 0.0}}], "lowest_form_over_the_lowest_state_of_N_here_eV": {"r²SCAN": 0.94, "PBEsol": 1.16, "RPBE": 0.86}}, {"defect": "N as an interstitial", "searched": {"PET-MAD": {"starts": 23, "forms": 2, "paths": 8}, "r²SCAN": {"forms": 2, "paths": 1}}, "forms": [{"form": "A", "N": {"neighbours_A": {"Rh": [2.0, 2.0, 2.0, 2.0, 2.0, 2.0]}, "next_atom_beyond_those_A": 3.35, "Voronoi_volume_A3": 8.0, "Bader_charge_e": -0.91}, "over_the_lowest_form_eV": {"r²SCAN": 0.0}}, {"form": "B", "N": {"neighbours_A": {"Rh": [1.86, 1.86, 1.86, 1.86]}, "next_atom_beyond_those_A": 3.18, "Voronoi_volume_A3": 9.7, "Bader_charge_e": -0.79}, "over_the_lowest_form_eV": {"r²SCAN": 0.11}}], "lowest_form_over_the_lowest_state_of_N_here_eV": {"r²SCAN": 0.0, "PBEsol": 0.0, "RPBE": 0.0}, "main_hops": [{"hop": 1, "between_forms": ["A", "B"], "atoms_that_move_A": [["N", 1.64]], "N_at_the_top": {"neighbours_A": {"Rh": [1.82, 1.82, 1.82]}, "next_atom_beyond_those_A": 2.45, "Voronoi_volume_A3": 9.1, "Bader_charge_e": -0.81}, "top_over_its_two_ends_eV": {"r²SCAN": [1.24, 1.13]}, "top_over_the_lowest_form_eV": {"r²SCAN": 1.24}}], "lowest_route_in_any_direction": {"hops_in_a_repeat": 2, "repeat_A": 2.69, "highest_hop": 1, "migration_barrier_eV": {"r²SCAN": 1.24, "PBEsol": 1.4, "RPBE": 1.13}}}], "at_the_boundary": [{"defect": "N on a site", "searched": {"PET-MAD": {"starts": 17, "forms": 5}, "r²SCAN": {"forms": 2}}, "forms": [{"form": "A", "N": {"height_A": 1.12, "neighbours_A": {"Rh": [1.95, 1.97, 1.97, 1.97, 1.98]}, "next_atom_beyond_those_A": 3.32, "Voronoi_volume_A3": 10.7, "from_the_nearest_Rh_site_A": 1.89, "Bader_charge_e": -0.85}, "over_the_lowest_form_eV": {"r²SCAN": 0.0}}, {"form": "B", "N": {"height_A": 3.29, "neighbours_A": {"Rh": [1.96, 1.96, 1.96, 1.97, 1.97]}, "next_atom_beyond_those_A": 3.32, "Voronoi_volume_A3": 10.7, "from_the_nearest_Rh_site_A": 1.89, "Bader_charge_e": -0.85}, "over_the_lowest_form_eV": {"r²SCAN": 0.02}}], "lowest_form_over_the_lowest_state_of_N_here_eV": {"r²SCAN": 0.8, "PBEsol": 1.04, "RPBE": 0.76}}, {"defect": "N as an interstitial", "searched": {"PET-MAD": {"starts": 44, "forms": 6, "paths": 48}, "r²SCAN": {"forms": 3, "paths": 2, "further_tops_looked_at": 3}}, "forms": [{"form": "A", "N": {"height_A": 3.28, "neighbours_A": {"Rh": [2.0, 2.0, 2.0, 2.0, 2.0, 2.0]}, "next_atom_beyond_those_A": 3.34, "Voronoi_volume_A3": 8.0, "Bader_charge_e": -0.91}, "over_the_lowest_form_eV": {"r²SCAN": 0.0}}, {"form": "B", "N": {"height_A": 1.12, "neighbours_A": {"Rh": [1.99, 1.99, 2.0, 2.01, 2.01, 2.01]}, "next_atom_beyond_those_A": 3.33, "Voronoi_volume_A3": 8.0, "Bader_charge_e": -0.91}, "over_the_lowest_form_eV": {"r²SCAN": 0.02}}, {"form": "C", "N": {"height_A": 0.63, "neighbours_A": {"Rh": [1.84, 1.86, 1.86, 1.86]}, "next_atom_beyond_those_A": 2.92, "Voronoi_volume_A3": 9.5, "Bader_charge_e": -0.79}, "over_the_lowest_form_eV": {"r²SCAN": 0.08}}], "lowest_form_over_the_lowest_state_of_N_here_eV": {"r²SCAN": 0.0, "PBEsol": 0.0, "RPBE": 0.0}, "main_hops": [{"hop": 1, "between_forms": ["B", "C"], "atoms_that_move_A": [["N", 1.64]], "N_at_the_top": {"height_A": 0.84, "neighbours_A": {"Rh": [1.82, 1.83, 1.83]}, "next_atom_beyond_those_A": 2.44, "Voronoi_volume_A3": 9.1, "Bader_charge_e": -0.81}, "top_over_its_two_ends_eV": {"r²SCAN": [1.05, 0.99]}, "top_over_the_lowest_form_eV": {"r²SCAN": 1.07}}], "lowest_route_along_[1-10]": {"hops_in_a_repeat": 2, "repeat_A": {"[1-10]": 1.34, "[11-2]": 2.33}, "highest_hop": 1, "migration_barrier_eV": {"r²SCAN": 1.07, "PBEsol": 1.24, "RPBE": 0.99}}, "lowest_route_along_[11-2]": {"hops_in_a_repeat": 2, "repeat_A": {"[1-10]": 1.34, "[11-2]": 2.33}, "highest_hop": 1, "migration_barrier_eV": {"r²SCAN": 1.07, "PBEsol": 1.24, "RPBE": 0.99}}}], "result": {"in the perfect crystal": {"carried_in_r²SCAN_by": "N as an interstitial", "activation_energy_eV": {"r²SCAN": 1.24, "PBEsol": 1.4, "RPBE": 1.13}}, "along [1-10]": {"carried_in_r²SCAN_by": "N as an interstitial", "activation_energy_eV": {"r²SCAN": 1.07, "PBEsol": 1.24, "RPBE": 0.99}}, "along [11-2]": {"carried_in_r²SCAN_by": "N as an interstitial", "activation_energy_eV": {"r²SCAN": 1.07, "PBEsol": 1.24, "RPBE": 0.99}}, "segregation_energy_eV_negative_if_bound": {"r²SCAN": 0.0, "PBEsol": -0.01, "RPBE": 0.0}, "easiest_top_over_the_lowest_state_in_the_perfect_crystal_eV": {"r²SCAN": 1.07, "PBEsol": 1.23, "RPBE": 0.99}, "easiest_direction_less_the_perfect_crystal_eV": {"r²SCAN": -0.17, "PBEsol": -0.16, "RPBE": -0.14}, "agreement": "The methods agree on the sign. In r²SCAN, PBEsol and RPBE the activation energy is lower along the boundary. They span 0.03 eV, or 18% of the largest.", "with_the_segregation_energy_counted": {"about": "That difference plus the segregation energy is the change in the activation energy of the flux of N, while it's dilute and in equilibrium with the perfect crystal. A strongly bound one soon fills its sites, and then gains less.", "easiest_direction_less_the_perfect_crystal_eV": {"r²SCAN": -0.17, "PBEsol": -0.16, "RPBE": -0.14}, "agreement": "The methods agree on the sign. In r²SCAN, PBEsol and RPBE that flux has a lower activation energy along the boundary. They span 0.03 eV, or 18% of the largest."}, "log10_rates": {"about": "The common logarithm of (kT/h) exp(−E/kT), per second, with that activation energy as E. The prefactor is assumed, and entropies and correlation are left out, so it may be off by a few powers of ten.", "at_100_C": {"easiest direction": {"r²SCAN": -1.6, "PBEsol": -3.9, "RPBE": -0.5, "spread": 3.4}, "perfect crystal": {"r²SCAN": -3.9, "PBEsol": -6.0, "RPBE": -2.4, "spread": 3.6}}, "at_400_C": {"easiest direction": {"r²SCAN": 5.1, "PBEsol": 3.9, "RPBE": 5.7, "spread": 1.8}, "perfect crystal": {"r²SCAN": 3.9, "PBEsol": 2.7, "RPBE": 4.7, "spread": 2.0}}}}, "structures": {"of": "N as an interstitial, at the boundary, relaxed in r²SCAN", "cell_A": [[8.0623, 4.6548, 0.0], [-8.0623, 4.6548, 0.0], [0.0, 0.0, 26.3366]], "boundary_at_z_A": 13.17, "symbols": "Rh Rh Rh Rh Rh Rh Rh Rh Rh Rh Rh Rh Rh Rh Rh Rh Rh Rh Rh Rh Rh Rh Rh Rh Rh Rh Rh Rh Rh Rh Rh Rh Rh Rh Rh Rh Rh Rh Rh Rh Rh Rh Rh Rh Rh Rh Rh Rh Rh Rh Rh Rh Rh Rh Rh Rh Rh Rh Rh Rh Rh Rh Rh Rh Rh Rh Rh Rh Rh Rh Rh Rh Rh Rh Rh Rh Rh Rh Rh Rh Rh Rh Rh Rh Rh Rh Rh Rh Rh Rh Rh Rh Rh Rh Rh Rh Rh Rh Rh Rh Rh Rh Rh Rh Rh Rh Rh Rh Rh Rh Rh Rh Rh Rh Rh Rh Rh Rh Rh Rh Rh Rh Rh Rh Rh Rh Rh Rh Rh Rh Rh Rh Rh Rh Rh Rh Rh Rh Rh Rh Rh Rh Rh Rh N", "lowest_form_A": [[-3.36, 5.82, 0.0], [-2.02, 3.49, 0.0], [-0.67, 5.82, 0.0], [0.67, 8.15, 0.0], [0.67, 3.49, 0.0], [2.02, 5.82, 0.0], [3.36, 8.15, 0.0], [2.02, 1.16, 0.0], [3.36, 3.49, 0.0], [4.7, 5.82, 0.0], [6.05, 3.49, 0.0], [7.39, 5.82, 0.0], [-4.7, 5.04, 2.19], [-2.02, 6.59, 4.38], [-3.36, 5.82, 6.57], [-4.64, 5.0, 8.72], [-2.01, 6.58, 10.98], [-3.36, 5.81, 13.2], [-2.02, 6.59, 15.39], [-4.7, 5.04, 17.58], [-3.36, 5.82, 19.77], [-2.02, 6.59, 21.96], [-4.7, 5.04, 24.14], [-3.36, 2.71, 2.19], [-0.68, 4.27, 4.38], [-2.02, 3.49, 6.57], [-3.37, 2.7, 8.78], [-0.67, 4.28, 10.98], [-2.02, 3.49, 13.19], [-0.67, 4.27, 15.39], [-3.36, 2.71, 17.58], [-2.02, 3.49, 19.77], [-0.67, 4.27, 21.96], [-3.36, 2.71, 24.14], [-2.02, 5.04, 2.19], [0.67, 6.59, 4.38], [-0.68, 5.82, 6.57], [-2.01, 5.05, 8.78], [0.66, 6.59, 10.98], [-0.68, 5.82, 13.19], [0.67, 6.59, 15.39], [-2.02, 5.04, 17.58], [-0.68, 5.82, 19.77], [0.67, 6.59, 21.96], [-2.02, 5.04, 24.14], [-0.67, 7.37, 2.2], [2.01, 8.91, 4.37], [0.67, 8.14, 6.57], [-0.67, 7.36, 8.78], [2.01, 8.84, 11.04], [0.66, 8.14, 13.2], [2.01, 8.92, 15.4], [-0.68, 7.37, 17.58], [0.67, 8.14, 19.77], [2.01, 8.92, 21.96], [-0.67, 7.37, 24.14], [-0.67, 2.72, 2.2], [2.01, 4.27, 4.38], [0.66, 3.49, 6.57], [-0.72, 2.74, 8.76], [2.01, 4.31, 11.0], [0.67, 3.49, 13.2], [2.01, 4.27, 15.39], [-0.68, 2.71, 17.58], [0.67, 3.49, 19.77], [2.01, 4.27, 21.96], [-0.67, 2.71, 24.14], [0.67, 5.04, 2.19], [3.36, 6.59, 4.38], [2.01, 5.81, 6.57], [0.66, 5.04, 8.78], [3.37, 6.59, 10.98], [2.01, 5.82, 13.19], [3.36, 6.59, 15.39], [0.67, 5.04, 17.58], [2.01, 5.82, 19.77], [3.36, 6.59, 21.96], [0.67, 5.04, 24.14], [2.01, 7.37, 2.2], [4.7, 8.92, 4.38], [3.35, 8.14, 6.57], [2.01, 7.32, 8.76], [4.74, 8.9, 11.0], [3.36, 8.14, 13.2], [4.7, 8.92, 15.39], [2.01, 7.37, 17.58], [3.36, 8.14, 19.77], [4.7, 8.92, 21.96], [2.01, 7.37, 24.14], [0.67, 0.39, 2.19], [3.36, 1.94, 4.37], [2.01, 1.16, 6.52], [0.6, 0.35, 8.72], [3.42, 1.98, 11.04], [2.01, 1.16, 13.24], [3.36, 1.94, 15.4], [0.67, 0.38, 17.58], [2.01, 1.16, 19.77], [3.36, 1.94, 21.96], [0.67, 0.39, 24.14], [2.01, 2.71, 2.19], [4.7, 4.27, 4.38], [3.36, 3.49, 6.57], [2.01, 2.79, 8.72], [4.69, 4.28, 10.98], [3.35, 3.5, 13.2], [4.7, 4.27, 15.39], [2.01, 2.72, 17.58], [3.36, 3.49, 19.77], [4.7, 4.27, 21.96], [2.01, 2.71, 24.14], [3.36, 5.04, 2.19], [6.04, 6.59, 4.38], [4.7, 5.82, 6.57], [3.37, 5.04, 8.78], [6.04, 6.58, 10.98], [4.7, 5.82, 13.19], [6.04, 6.59, 15.39], [3.36, 5.04, 17.58], [4.7, 5.82, 19.77], [6.04, 6.59, 21.96], [3.36, 5.04, 24.14], [4.7, 2.72, 2.19], [7.39, 4.26, 4.38], [6.05, 3.49, 6.57], [4.74, 2.74, 8.76], [7.35, 4.24, 11.0], [6.04, 3.48, 13.19], [7.39, 4.26, 15.39], [4.7, 2.71, 17.58], [6.04, 3.49, 19.77], [7.39, 4.27, 21.96], [4.7, 2.71, 24.14], [6.05, 5.04, 2.2], [8.73, 6.6, 4.37], [7.38, 5.82, 6.57], [6.04, 5.05, 8.78], [8.66, 6.63, 11.04], [7.38, 5.81, 13.2], [8.73, 6.59, 15.4], [6.04, 5.04, 17.58], [7.39, 5.82, 19.77], [8.73, 6.59, 21.96], [6.05, 5.04, 24.14], [-6.05, 5.82, 9.89]], "top_of_the_easiest_route_A": [[-3.36, 5.82, 0.0], [-2.02, 3.49, 0.0], [-0.67, 5.82, 0.0], [0.67, 8.15, 0.0], [0.67, 3.49, 0.0], [2.02, 5.82, 0.0], [3.36, 8.15, 0.0], [2.02, 1.16, 0.0], [3.36, 3.49, 0.0], [4.7, 5.82, 0.0], [6.05, 3.49, 0.0], [7.39, 5.82, 0.0], [-4.7, 5.05, 2.19], [-2.02, 6.6, 4.38], [-3.36, 5.83, 6.57], [-4.71, 5.06, 8.77], [-2.01, 6.6, 10.96], [-3.3, 5.79, 13.18], [-2.01, 6.56, 15.4], [-4.7, 5.02, 17.59], [-3.36, 5.8, 19.78], [-2.02, 6.58, 21.97], [-4.7, 5.04, 24.14], [-3.36, 2.72, 2.19], [-0.68, 4.28, 4.37], [-2.03, 3.51, 6.55], [-3.37, 2.73, 8.76], [-0.7, 4.29, 10.95], [-2.03, 3.48, 13.18], [-0.67, 4.24, 15.38], [-3.38, 2.7, 17.6], [-2.02, 3.47, 19.77], [-0.67, 4.25, 21.96], [-3.36, 2.71, 24.14], [-2.02, 5.05, 2.19], [0.67, 6.6, 4.37], [-0.68, 5.83, 6.57], [-2.03, 5.06, 8.76], [0.67, 6.59, 10.96], [-0.66, 5.79, 13.18], [0.67, 6.56, 15.4], [-2.02, 5.02, 17.58], [-0.67, 5.8, 19.78], [0.67, 6.58, 21.97], [-2.02, 5.04, 24.14], [-0.67, 7.38, 2.19], [2.01, 8.93, 4.37], [0.67, 8.15, 6.56], [-0.67, 7.38, 8.77], [2.03, 8.91, 10.95], [0.66, 8.08, 13.2], [2.01, 8.88, 15.44], [-0.67, 7.34, 17.59], [0.67, 8.13, 19.78], [2.01, 8.91, 21.96], [-0.67, 7.36, 24.14], [-0.67, 2.72, 2.19], [2.01, 4.28, 4.37], [0.67, 3.51, 6.55], [-0.72, 2.75, 8.7], [2.03, 4.29, 10.95], [0.67, 3.47, 13.18], [2.01, 4.24, 15.38], [-0.68, 2.7, 17.58], [0.67, 3.47, 19.77], [2.01, 4.25, 21.96], [-0.67, 2.71, 24.14], [0.67, 5.05, 2.19], [3.36, 6.6, 4.38], [2.01, 5.83, 6.57], [0.67, 5.05, 8.76], [3.35, 6.6, 10.96], [1.99, 5.79, 13.18], [3.35, 6.56, 15.4], [0.67, 5.02, 17.58], [2.01, 5.8, 19.78], [3.36, 6.58, 21.97], [0.67, 5.04, 24.14], [2.01, 7.38, 2.19], [4.7, 8.93, 4.37], [3.36, 8.16, 6.57], [2.01, 7.38, 8.77], [4.7, 8.93, 10.96], [3.38, 8.08, 13.19], [4.7, 8.9, 15.4], [2.01, 7.34, 17.59], [3.35, 8.13, 19.78], [4.7, 8.91, 21.96], [2.01, 7.36, 24.14], [0.67, 0.39, 2.19], [3.36, 1.95, 4.37], [2.02, 1.18, 6.55], [0.67, 0.39, 8.7], [3.38, 1.96, 10.95], [2.2, 1.08, 13.31], [3.38, 1.94, 15.43], [0.67, 0.36, 17.59], [2.01, 1.15, 19.78], [3.36, 1.93, 21.96], [0.67, 0.38, 24.14], [2.02, 2.72, 2.19], [4.7, 4.28, 4.37], [3.37, 3.51, 6.55], [2.06, 2.75, 8.7], [4.7, 4.28, 10.96], [3.36, 3.48, 13.18], [4.7, 4.25, 15.4], [2.02, 2.7, 17.58], [3.36, 3.47, 19.77], [4.7, 4.26, 21.96], [2.01, 2.71, 24.14], [3.36, 5.05, 2.19], [6.04, 6.6, 4.37], [4.7, 5.83, 6.57], [3.36, 5.06, 8.76], [6.02, 6.61, 10.95], [4.64, 5.79, 13.18], [6.02, 6.59, 15.43], [3.35, 5.02, 17.58], [4.7, 5.8, 19.78], [6.04, 6.58, 21.96], [3.36, 5.03, 24.14], [4.7, 2.72, 2.19], [7.39, 4.27, 4.37], [6.04, 3.5, 6.57], [4.71, 2.73, 8.76], [7.37, 4.26, 10.95], [6.01, 3.43, 13.19], [7.39, 4.22, 15.44], [4.71, 2.7, 17.6], [6.05, 3.48, 19.78], [7.39, 4.26, 21.96], [4.7, 2.71, 24.14], [6.05, 5.05, 2.19], [8.73, 6.6, 4.37], [7.38, 5.83, 6.55], [6.04, 5.06, 8.77], [8.73, 6.7, 10.72], [7.19, 5.74, 13.31], [8.73, 6.56, 15.42], [6.04, 5.02, 17.59], [7.39, 5.8, 19.77], [8.73, 6.58, 21.96], [6.05, 5.04, 24.14], [0.67, 1.18, 12.32]]}, "run_times": ["search for forms and paths on the learned potential PET-MAD, 14 runs (108 to 145 atoms): 2 to 605 s each on 8 vCPUs (AMD EPYC, AMD EPYC 9755, Intel Xeon).", "search for forms and paths on the learned potential PET-MAD, 2 runs (108 to 145 atoms): 20 to 470 s each on 16 vCPUs (Intel Xeon, Intel Xeon 6975P-C).", "r²SCAN relaxations of forms, paths and saddles in the DFT code, 7 runs (144 to 145 atoms): 257 to 1,665 s each on 16 vCPUs (AMD EPYC, Intel Xeon).", "r²SCAN single point, with a search for lower electronic states, in the DFT code, 11 runs (108 to 145 atoms): 38 to 82 s each on one H100.", "PBEsol stresses of the perfect crystal, for its lattice, in the DFT code (1 atoms): 6 s on 16 vCPUs (AMD EPYC).", "PBEsol single point, with a search for lower electronic states, in the DFT code, 6 runs (108 to 145 atoms): 25 to 34 s each on one H100.", "RPBE stresses of the perfect crystal, for its lattice, in the DFT code (1 atoms): 5 s on 16 vCPUs (AMD EPYC).", "RPBE single point, with a search for lower electronic states, in the DFT code, 6 runs (108 to 145 atoms): 34 to 44 s each on one H100.", "r²SCAN single point, with a search for lower electronic states, in the DFT code (144 atoms): 1,432 s on 16 vCPUs (AMD EPYC).", "PBEsol single point, with a search for lower electronic states, in the DFT code, 3 runs (109 to 144 atoms): 154 to 750 s each on 16 vCPUs (AMD EPYC).", "RPBE single point, with a search for lower electronic states, in the DFT code, 3 runs (109 to 144 atoms): 165 to 1,074 s each on 16 vCPUs (AMD EPYC, Intel Xeon).", "r²SCAN relaxations of forms, paths and saddles in the DFT code, 4 runs (108 to 109 atoms): 277 to 418 s each on 8 vCPUs (AMD EPYC, Intel Xeon).", "force constants on the learned potential PET-MAD, from which DFT's optimiser starts (108 atoms): 39 s on 8 vCPUs (AMD EPYC 9755).", "r²SCAN relaxations of forms, paths and saddles in the DFT code (108 atoms): 15 s on one H100.", "PBEsol single point, with a search for lower electronic states, in the DFT code (108 atoms): 21 s on one H200.", "RPBE single point, with a search for lower electronic states, in the DFT code (108 atoms): 22 s on one H200."]}